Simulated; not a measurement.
{"material": "Fm-3m Th(111) on Pn-3m Cu₂O(111)", "family": "metals on semiconductors and insulators", "design": {"substrate": "Cu2O", "film": "Th", "fit": 1}, "method": "One abrupt interface between two stoichiometric slabs in vacuum, at 0 K, with the film strained to the substrate. Indices are on the axes of each space group's standard setting. Each crystal was relaxed beforehand in r²SCAN+rVV10 in VASP. The learned potential PET-MAD ranked its faces and endings, and with D3 chose the arrangement, and but for magnetic metals and some other magnets set the film's thinning and inner displacements and each slab's far face, which DFT holds as they are. r²SCAN+rVV10 in our DFT code (PAW, 480 eV, dipole correction) relaxed up to 6 Å on each side of the interface, and the same atoms of each slab alone, for up to three pairs of endings. The values are those of the pair with the highest work of separation less the cost of its two cuts, which is the potential's less what the bare slabs gain in DFT. Band edges are those of the unstrained bulk crystals in HSE06, plus any spin–orbit shift from r²SCAN in VASP, lined up by the atoms' potentials in each slab's middle, and followed to the interface along any field there.", "check_against_measurements": {"summary": "The barriers were compared with published measurements on 249 pairs, whatever face was measured and with a pair's two barriers related by its measured gap, and were 0.45 eV off for electrons and 0.53 for holes (root mean square), with the largest misses on wide gaps. Their differences between two substrates under one metal beat predicting none, though for electrons only narrowly without the gaps of over 5 eV, but those between two metals on one substrate didn't: they were 0.44 eV off against 0.38, though 70% of those measured at 0.2 eV or more had the right sign. The works were compared with those of 62 pairs, mostly from liquid drops on ceramics or glass and then raised by 28% (the median by which the solid metals' calculated surface energies exceed their liquids' measured surface tensions), and were 0.76 J/m² too high on average, most of all on nitrides, SiC and diamond, and their differences were worse than predicting none (1.04 against 0.54 J/m²). The dipole is unchecked. Where two metals' barriers were calculated to differ by 0.65 eV or more, the measured difference was typically a third of that, so a ranking of metals is the calculation's, and may not hold in real contacts. The 25 electron barriers that were calculated at 0.6 eV or less, with 1.5 eV or more for holes, were 0.5 eV too low on average. About a fifth of the library was added after this comparison: most of its magnets, ordered alloys and semimetals, every crystal of over 24 atoms, and those with Pr, Nd or a noble gas. Eleven electron barriers with those metals, seven of them Cr's, were then 0.77 eV off, or 0.43 without Cr on BN, which was 2.2 eV too low. Three more were stopped unfinished.", "properties": {"electron barrier": {"bar": "missed, with an error in a change of substrate of 0.63 eV, against a bar of 0.40 and 1.31 for predicting no change", "least_change_taken_as_resolved": "0.65 eV"}, "hole barrier": {"bar": "missed, with an error in a change of substrate of 0.80 eV, against a bar of 0.40 and 1.71 for predicting no change", "least_change_taken_as_resolved": "0.8 eV"}}, "failed": {"a barrier's change between two metals on one substrate": "an error of 0.44 eV, against a bar of 0.40 and 0.38 for predicting no change", "work of separation": "an error in a change of 1.04 J/m², against a bar of 0.45 and 0.54 for predicting no change"}}, "known_limit": "Against measurements of liquid metals on crystals with a gap, this method's works of separation did worse than predicting no change. They are those of ideal, clean faces, and can be many times the measured ones, above all on diamond, SiC and nitrides.", "warnings": ["Nothing tests how far the two crystals would react in time, or whether this interface could be grown. Other faces, endings or oxygen contents can give very different values."], "caution": "Some of these results are doubtful; see the notes after them.", "substrate": {"formula": "Cu2O", "space_group": "Pn-3m", "lattice_lengths_A": [4.24, 4.24, 4.24], "face": "(111)", "cells_in_the_ending": 1, "outer_planes_before_relaxing": "O, Cu₄ at 0.6 Å, O at 1.2 Å, O at 2.4 Å", "on_the_relaxed_bare_face": "each element's outermost atom lies at a depth of 0.0 Å for O and 0.6 Å for Cu", "hse06_gap_eV": 1.95, "r2scan_rvv10_gap_without_spin_orbit_coupling_eV": 0.79, "spin_orbit_coupling_included": true, "bare_ionisation_energy_eV": 5.73, "bare_electron_affinity_eV": 3.78}, "film": {"formula": "Th", "space_group": "Fm-3m", "lattice_lengths_A": [5.022, 5.022, 5.022], "face": "(111)", "cells_in_the_ending": 1, "outer_planes_before_relaxing": "Th, Th at 2.9 Å", "note": "The lattice lengths are the unstrained crystal's, and the bare levels the strained film's.", "bare_work_function_eV": 3.85}, "fit": "3 cells of Th(111) on 1 of Cu₂O(111), with [11-2] along [10-1], in 31.1 Å² and 66 atoms; the film is strained by −2.5% and −2.5% in the plane and +1.5% along its normal", "values": {"electron_barrier_eV": 0.61, "hole_barrier_eV": 1.34, "work_of_separation_J_per_m2": 4.65, "shortest_distance_across_A": 2.23, "interface_dipole_eV": -0.54}, "standard_errors": {}, "definitions": {"electron_barrier_eV": "The substrate's conduction edge less the Fermi level.", "hole_barrier_eV": "The Fermi level less the substrate's valence edge.", "work_of_separation_J_per_m2": "The energy to part the interface into two relaxed slabs, with the film still strained.", "shortest_distance_across_A": "The shortest distance between an atom of the substrate and one of the film.", "interface_dipole_eV": "How far joining raises the film's levels against the substrate's, from where a common vacuum level puts them."}, "search": ["the learned potential PET-MAD, with D3's dispersion, relaxed 32 placings, and has a work of separation of 5.09 J/m² for this one", "Cu₂O ends, before relaxing and in one cell of its face, in O, Cu₄ at 0.6 Å, O at 1.2 Å, O at 2.4 Å"], "other_endings": [], "bonding": "shortest distance across 2.23 Å (Th–O, the film's atom first); contacts within 1.17 times their covalent radii and 0.7 Å of both atoms' shortest: Th–O 22.5 per nm² at 2.23–2.45 Å, Th–Cu 6.4 per nm² at 2.71–2.83 Å", "structure": {"cell_A": [[5.996, 0.0, 0.0], [-2.998, 5.193, 0.0], [0.0, 0.0, 44.8]], "symbols": "O Cu Cu Cu Cu O O Cu Cu Cu Cu O O Cu Cu Cu Cu O O Cu Cu Cu Cu O O Cu Cu Cu Cu O O Cu Cu Cu Cu O O Cu Cu Cu Cu O O Cu Cu Cu Cu O O Cu Cu Cu Cu O Th Th Th Th Th Th Th Th Th Th Th Th", "substrate_atoms": 54, "positions_from_the_learned_potential_A": [[3.0, 1.22, 6.81], [0.07, 2.36, 7.7], [4.49, 0.46, 7.48], [1.52, 0.42, 7.47], [2.97, 2.9, 7.48], [3.0, 4.69, 7.97], [-0.01, 3.45, 9.25], [3.0, 4.96, 9.8], [1.47, 2.62, 9.93], [-1.5, 2.6, 9.92], [-0.01, 5.17, 9.83], [2.99, 1.71, 10.44], [0.0, 0.0, 11.64], [3.0, 1.73, 12.25], [-1.5, 4.33, 12.25], [1.5, 4.33, 12.25], [-0.0, 1.73, 12.25], [-0.0, 3.46, 12.86], [3.0, 1.73, 14.08], [-0.0, 3.46, 14.7], [4.5, 0.87, 14.7], [1.5, 0.87, 14.7], [3.0, 3.46, 14.7], [0.0, 0.0, 15.31], [0.0, 3.46, 16.53], [0.0, 0.0, 17.14], [1.5, 2.6, 17.14], [-1.5, 2.6, 17.14], [3.0, -0.0, 17.14], [3.0, 1.73, 17.76], [0.0, 0.0, 18.98], [3.0, 1.73, 19.59], [-1.5, 4.33, 19.59], [1.5, 4.33, 19.59], [0.0, 1.73, 19.59], [0.0, 3.46, 20.2], [3.0, 1.73, 21.43], [0.0, 3.46, 22.04], [4.5, 0.87, 22.04], [1.5, 0.87, 22.04], [3.0, 3.46, 22.04], [-0.0, 0.0, 22.75], [0.01, 3.46, 23.82], [-2.85, 5.17, 24.79], [1.49, 2.52, 24.39], [4.41, 2.69, 24.33], [3.04, 0.04, 24.33], [3.02, 1.75, 25.01], [2.23, 3.6, 28.4], [3.61, 1.02, 26.78], [-1.05, 4.23, 26.36], [1.55, 3.98, 26.33], [-0.14, 2.01, 26.23], [0.02, 2.15, 29.69], [3.81, 3.22, 37.99], [4.8, 1.47, 35.21], [3.34, 4.02, 32.24], [0.4, 0.38, 28.33], [0.81, 4.95, 37.99], [1.8, 3.2, 35.21], [3.34, 0.49, 32.45], [3.6, 2.25, 29.46], [0.81, 1.49, 37.99], [-1.19, 4.93, 35.21], [0.37, 2.17, 32.09], [0.23, 4.33, 29.14]], "relaxed_positions_A": [[3.0, 1.22, 6.81], [0.07, 2.36, 7.7], [4.49, 0.46, 7.48], [1.52, 0.42, 7.47], [2.97, 2.9, 7.48], [3.0, 4.69, 7.97], [-0.01, 3.45, 9.25], [3.0, 4.96, 9.8], [1.47, 2.62, 9.93], [-1.5, 2.6, 9.92], [-0.01, 5.17, 9.83], [2.99, 1.71, 10.44], [0.0, 0.0, 11.64], [3.0, 1.73, 12.25], [-1.5, 4.33, 12.25], [1.5, 4.33, 12.25], [0.0, 1.73, 12.25], [0.0, 3.46, 12.86], [3.0, 1.73, 14.08], [0.0, 3.46, 14.7], [4.5, 0.87, 14.7], [1.5, 0.87, 14.7], [3.0, 3.46, 14.7], [0.0, 0.0, 15.31], [0.0, 3.46, 16.53], [0.0, 0.0, 17.14], [1.5, 2.6, 17.14], [-1.5, 2.6, 17.14], [3.0, 0.0, 17.14], [3.0, 1.73, 17.76], [0.0, 0.0, 18.98], [3.0, 1.73, 19.59], [-1.5, 4.33, 19.59], [1.5, 4.33, 19.59], [0.0, 1.73, 19.59], [0.0, 3.46, 20.2], [3.0, 1.73, 21.43], [0.0, 3.46, 22.04], [4.5, 0.87, 22.04], [1.5, 0.87, 22.04], [3.0, 3.46, 22.04], [0.0, 0.0, 22.75], [-0.0, 3.44, 23.81], [-2.82, 5.14, 24.86], [1.47, 2.46, 24.4], [4.37, 2.71, 24.33], [3.1, 0.01, 24.36], [3.02, 1.72, 25.04], [2.25, 3.56, 28.31], [3.56, 0.96, 26.85], [-1.01, 4.23, 26.38], [1.53, 3.94, 26.34], [-0.23, 1.99, 26.24], [-0.0, 2.08, 29.75], [3.46, 3.8, 38.19], [4.45, 2.04, 35.41], [3.43, 3.71, 32.46], [0.4, 0.37, 28.31], [0.46, 5.53, 38.19], [1.45, 3.78, 35.41], [3.44, 0.26, 32.56], [3.56, 2.22, 29.52], [0.46, 2.07, 38.19], [-1.55, 5.51, 35.41], [0.41, 1.93, 32.14], [0.28, 4.26, 29.21]], "largest_force_eV_per_A": 0.07}, "notes_on_the_results": {"warnings": ["The joined cell has rearranged, moving an atom of O in Cu₂O by 2.7 Å and an atom of Th in Th by 2.1 Å, and another search could end elsewhere.", "The crystals have begun to react or mix, and the values include that. These atoms have lost at least half of their shortest bonds to their own crystal, and are bonded to the other: 4 Cu of Cu₂O (from O to Th) and 2 O of Cu₂O (from Cu to Th).", "Alone, the slab of Th has rearranged, moving an atom of Th by 2.0 Å. Its bare levels are that slab's, and the work is measured against it.", "In the joined cell, through much of the slab of Th, some distances between neighbours have changed by about 0.3 Å beyond any strain, so it may no longer have the structure that is named."]}, "run_times": ["structure search with the learned potential PET-MAD and D3 (66 atoms): 187 s on 16 vCPUs (Intel Xeon).", "r²SCAN+rVV10 potentials and edges of a bulk crystal in our DFT code (6 atoms): 6 s on 16 vCPUs (AMD EPYC).", "HSE06 band edges of a bulk crystal in our DFT code (6 atoms): 9 s on 16 vCPUs (AMD EPYC).", "r²SCAN+rVV10 relaxation of a slab in our DFT code, 2 runs (54 to 66 atoms): 116 to 507 s each on 16 vCPUs (AMD EPYC).", "r²SCAN+rVV10 single point of a slab in our DFT code, 2 runs (54 to 66 atoms): 127 to 152 s each on 16 vCPUs (AMD EPYC, Intel Xeon).", "r²SCAN+rVV10 relaxation of a slab in our DFT code (12 atoms): 183 s on 16 vCPUs (AMD EPYC).", "r²SCAN+rVV10 single point of a slab in our DFT code (12 atoms): 53 s on 16 vCPUs (AMD EPYC)."]}